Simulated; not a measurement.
{"formula": "Na2GeO2(OH)2·5H2O", "space_group": "P2_1", "property": "orbital make-up of the electronic states", "method": {"name": "r²SCAN+rVV10, with Löwdin's projections of the states", "program": "our DFT code", "known_error": "In our tests on 61 crystals, our DFT code and VASP agreed within 0.05 eV on a centre and 1 point on a share nine times in ten, but another choice of orbitals often changes a share by 10 to 60% of itself, and typically moves a centre by 0.1 eV, or by 0.3 for an early metal's d and 0.7 for a metal's p."}, "notes": ["Our DFT code projects the states on free atoms' orbitals, made orthogonal by Löwdin's method, and our own script averages over energy, so counts and shares are approximate.", "A shell's centre is the mean energy of the middle 80% of its filled states, over all its element's atoms, and its marks are the means around their 10% and 90% points. Its count includes its share of the bonds, so a formally empty shell has one too.", "What a shell has below the lowest energy that is counted, as in the 2s bands of N, O and F, is left out, so its count can be short.", "Energies are from the valence-band top, and states are counted down to −12 eV, or −17 for Ge 4s. A shell may have gaps between its marks, so its centre is a mean and needn't be a level. Weight in a distant band can pull a mark far out, and the centre too.", "The shares of the highest filled and the lowest empty state are means over any states that are degenerate with them. Those within 0.3 eV can differ, since a flatter band nearby can outweigh that state.", "The remaining notes are on the crystal's structure and ground state.", "The gap in r²SCAN+rVV10 is typically 20 to 30% too narrow, by our tests."], "caution": "Some of these results are doubtful; see the notes after them.", "values": {"filled_shells": {"Ge 4s": {"electrons_per_atom": 0.6, "centre_eV": -6.81, "lower_mark_eV": -9.0, "upper_mark_eV": -4.1}, "Ge 4p": {"electrons_per_atom": 1.0, "centre_eV": -3.53, "lower_mark_eV": -6.2, "upper_mark_eV": -1.5}, "O 2p": {"electrons_per_atom": 5.0, "centre_eV": -2.55, "lower_mark_eV": -6.6, "upper_mark_eV": -0.4}, "H 1s": {"electrons_per_atom": 0.4, "centre_eV": -6.0, "lower_mark_eV": -7.0, "upper_mark_eV": -3.3}}, "shares_within_0.3_eV_of_the_valence_band_top_percent": {"O 2p": 97, "H 1s": 1, "the rest": 1}, "shares_within_0.3_eV_of_the_conduction_band_bottom_percent": {"H 1s": 19, "Ge 4s": 13, "O 2p": 10, "the rest": 57}, "shares_of_the_highest_filled_state_percent": {"O 2p": 98, "the rest": 1}, "shares_of_the_lowest_empty_state_percent": {"H 1s": 19, "Ge 4s": 12, "O 2p": 8, "the rest": 61}}, "structure": {"cell": {"a": 6.306, "b": 5.918, "c": 11.297, "beta": 101.85}, "sites": [["Na", "2a", 0.0654, 0, 0.1162], ["Na", "2a", 0.4212, 0.0243, 0.3601], ["Ge", "2a", 0.2093, 0.0417, 0.6313], ["O", "2a", 0.0507, 0.8841, 0.918], ["O", "2a", 0.0497, 0.0781, 0.3173], ["O", "2a", 0.0699, 0.5061, 0.396], ["O", "2a", 0.2544, 0.6802, 0.2213], ["O", "2a", 0.2686, 0.3218, 0.5921], ["O", "2a", 0.2988, 0.3583, 0.9212], ["O", "2a", 0.3296, 0.8428, 0.5435], ["O", "2a", 0.3451, 0.0129, 0.7797], ["O", "2a", 0.4278, 0.1508, 0.1545], ["H", "2a", 0.0495, 0.2388, 0.3418], ["H", "2a", 0.0693, 0.5035, 0.6551], ["H", "2a", 0.0667, 0.4825, 0.1226], ["H", "2a", 0.165, 0.9135, 0.8723], ["H", "2a", 0.1865, 0.3787, 0.511], ["H", "2a", 0.2, 0.611, 0.2893], ["H", "2a", 0.2208, 0.7468, 0.492], ["H", "2a", 0.3157, 0.2286, 0.8674], ["H", "2a", 0.3392, 0.2959, 1.0029], ["H", "2a", 0.3981, 0.6138, 0.2202], ["H", "2a", 0.4751, 0.5443, 0.876], ["H", "2a", 0.4796, 0.7865, 0.8182]], "relaxed_in": "r²SCAN+rVV10", "starting_structure": "a guess, made by putting other elements into another crystal's structure, and relaxing or resizing it with learned potentials"}, "ground_state": {"method": "r²SCAN+rVV10", "program": "our DFT code", "energy_above_hull_meV_per_atom": 0, "magnetic_order": "none"}, "notes_on_the_results": {"notes": ["The rest of the states lies in shells that aren't named, such as most elements' outer s, or in no orbital, as between the atoms. At the conduction-band bottom it is so large that the named shells are a poor description. Most metals' empty p shells aren't projected on, so their neighbours' counts and shares take in part of that weight."]}, "run_times": {"this_property": ["Our DFT code, r²SCAN+rVV10 single point with density of states (48 atoms, 60 k-points, 450-point k-mesh for the density of states): 4.4 min on 16 vCPUs (Intel Xeon)."]}}